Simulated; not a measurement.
{"material": "Pca2₁ CoAsS(120) on I-42d ZnCN₂(110)", "family": "junctions of semiconductors and insulators", "design": {"substrate": "ZnCN2", "film": "CoAsS", "fit": 1}, "method": "One abrupt interface between two stoichiometric slabs in vacuum, at 0 K, with the film strained to the substrate. Indices are on the axes of each space group's standard setting. Each crystal was relaxed beforehand in r²SCAN+rVV10 in VASP. The learned potential PET-MAD ranked its faces and endings, and with D3 chose the arrangement, and but for magnetic metals and some other magnets set the film's thinning and inner displacements and each slab's far face, which DFT holds as they are. r²SCAN+rVV10 in our DFT code (PAW, 480 eV, dipole correction) relaxed up to 6 Å on each side of the interface, and the same atoms of each slab alone, for up to three pairs of endings. The values are those of the pair with the highest work of separation less the cost of its two cuts, which is the potential's less what the bare slabs gain in DFT. Band edges are those of the unstrained bulk crystals in HSE06, plus any spin–orbit shift from r²SCAN in VASP, lined up by the atoms' potentials in each slab's middle, and followed to the interface along any field there.", "check_against_measurements": {"summary": "The valence offsets were compared with published measurements on 103 pairs, whatever face was measured, and the conduction offsets on 40, many of them derived from measured gaps. They were 0.91 and 0.93 eV off (root mean square). Half of the valence offsets were within 0.38 eV, but 19 missed by over 1 eV, and the worst by 3.9 eV. Sorted afterwards, those with a face that is said to be made neutral by a partly filled plane, or with a warning of a field, did no better than predicting no change, and those with a gap of over 6 eV were about 1.2 eV off. The work and the dipole are unchecked. About a fifth of the library was added after this comparison: most of its magnets, ordered alloys and semimetals, every crystal of over 24 atoms, and those with Pr, Nd or a noble gas.", "properties": {"valence offset": {"bar": "missed, with a mean error in a change of 0.92 eV, against a bar of 0.35 and 1.76 for predicting no change", "least_change_taken_as_resolved": "0.95 eV"}, "conduction offset": {"bar": "missed, with a mean error in a change of 0.70 eV, against a bar of 0.35 and 1.42 for predicting no change", "least_change_taken_as_resolved": "0.95 eV"}}}, "known_limit": "Our DFT code often warns that a k-mesh, which is shifted off Γ, lacks the crystal's symmetry. For 107 bulk crystals with that warning, the HSE06 gaps were within 0.1 eV of VASP's. Its effect on the slabs is untested.", "warnings": ["Nothing tests how far the two crystals would react in time, or whether this interface could be grown. Other faces, endings or oxygen contents can give very different values."], "caution": "Some of these results are doubtful; see the notes after them.", "substrate": {"formula": "ZnCN2", "space_group": "I-42d", "lattice_lengths_A": [8.693, 8.693, 5.449], "face": "(110)", "cells_in_the_ending": 1, "outer_planes_before_relaxing": "N, ZnC at 0.5 Å, N₂ at 0.8 Å, ZnC at 1.1 Å", "on_the_relaxed_bare_face": "each element's outermost atom lies at a depth of 0.0 Å for N, 0.3 Å for C and 0.9 Å for Zn", "hse06_gap_eV": 4.92, "r2scan_rvv10_gap_without_spin_orbit_coupling_eV": 3.79, "spin_orbit_coupling_included": true, "bare_ionisation_energy_eV": 7.4, "bare_electron_affinity_eV": 2.48}, "film": {"formula": "CoAsS", "space_group": "Pca2_1", "lattice_lengths_A": [5.544, 5.55, 5.539], "face": "(120)", "cells_in_the_ending": 1, "outer_planes_before_relaxing": "CoS, As₂S at 0.6 Å, Co₂ at 1.5 Å, As₂S₂ at 2.5 Å (the cut goes through a plane of CoAs₂S₂, and leaves it partly filled, with CoS)", "on_the_relaxed_bare_face": "each element's outermost atom lies at a depth of 0.0 Å for S, 0.4 Å for Co and 0.5 Å for As", "note": "The lattice lengths are the unstrained crystal's, and the bare levels the strained film's.", "hse06_gap_eV": 1.78, "r2scan_rvv10_gap_without_spin_orbit_coupling_eV": 1.12, "spin_orbit_coupling_included": true, "bare_ionisation_energy_eV": 5.74, "bare_electron_affinity_eV": 3.95}, "fit": "1 cell of CoAsS(120) on 2 of ZnCN₂(110), with [001] along [001], in 67.0 Å² and 204 atoms; the film is strained by −0.9% and −1.6% in the plane and +0.6% along its normal", "values": {"valence_offset_eV": 0.78, "conduction_offset_eV": -2.36, "work_of_separation_J_per_m2": 0.61, "shortest_distance_across_A": 2.01, "interface_dipole_eV": -0.88, "alignment": "straddling (type I), with the lower conduction edge in CoAsS and the higher valence edge in CoAsS"}, "standard_errors": {}, "definitions": {"valence_offset_eV": "The film's valence edge less the substrate's.", "conduction_offset_eV": "The film's conduction edge less the substrate's.", "work_of_separation_J_per_m2": "The energy to part the interface into two relaxed slabs, with the film still strained.", "shortest_distance_across_A": "The shortest distance between an atom of the substrate and one of the film.", "interface_dipole_eV": "How far joining raises the film's levels against the substrate's, from where a common vacuum level puts them."}, "search": ["the learned potential PET-MAD, with D3's dispersion, relaxed 32 placings, and has a work of separation of 0.63 J/m² for this one", "ZnCN₂ ends, before relaxing and in one cell of its face, in N, ZnC at 0.5 Å, N₂ at 0.8 Å, ZnC at 1.1 Å", "CoAsS ends, before relaxing and in one cell of its face, in CoS, As₂S at 0.6 Å, Co₂ at 1.5 Å, As₂S₂ at 2.5 Å (the cut goes through a plane of CoAs₂S₂, and leaves it partly filled, with CoS)"], "other_endings": [], "bonding": "shortest distance across 2.01 Å (Co–N, the film's atom first); contacts within 1.17 times their covalent radii and 0.7 Å of both atoms' shortest: Co–N 1.5 per nm² at 2.01 Å, As–Zn 1.5 per nm² at 2.55 Å, S–Zn 1.5 per nm² at 2.64 Å", "structure": {"cell_A": [[5.449, 0.0, 0.0], [0.0, 12.293, 0.0], [0.0, 0.0, 56.0]], "symbols": "N C Zn N N Zn C N N C Zn N N Zn C N N C Zn N N Zn C N N C Zn N N Zn C N N C Zn N N Zn C N N C Zn N N Zn C N N C Zn N N Zn C N N C Zn N N Zn C N N C Zn N N Zn C N N C Zn N N Zn C N N C Zn N N Zn C N N C Zn N N Zn C N S Co As As S Co Co S As S As Co Co As S As S Co Co S As S As Co Co As S As S Co Co S As S As Co Co As S As S Co Co S As S As Co Co As S As S Co Co S As S As Co Co As S As S Co Co S As S As Co Co As S As S Co Co S As S As Co Co As S As S Co Co S As S As Co Co As S As S Co Co S As As Co S", "substrate_atoms": 96, "positions_from_the_learned_potential_A": [[3.7, 1.43, 7.42], [4.8, 1.83, 7.65], [0.6, 4.11, 8.24], [0.51, 2.26, 7.86], [4.52, 5.27, 8.17], [2.04, 1.15, 8.29], [3.39, 4.94, 8.52], [2.29, 4.68, 8.96], [2.24, 1.42, 10.35], [3.36, 1.14, 10.74], [2.04, 4.97, 10.94], [4.48, 0.79, 11.1], [0.43, 3.85, 11.19], [0.66, 1.84, 11.44], [4.77, 4.22, 11.55], [3.67, 4.55, 11.96], [0.93, 1.61, 13.42], [2.04, 1.95, 13.81], [3.41, 4.33, 13.94], [3.16, 2.33, 14.14], [1.8, 5.41, 14.3], [4.77, 1.26, 14.5], [0.68, 5.02, 14.63], [5.02, 4.69, 15.02], [5.02, 1.46, 16.5], [0.68, 1.13, 16.88], [4.77, 4.89, 17.02], [1.8, 0.74, 17.22], [3.16, 3.81, 17.37], [3.41, 1.82, 17.57], [2.04, 4.2, 17.71], [0.93, 4.53, 18.09], [3.67, 1.62, 19.57], [4.79, 1.94, 19.94], [0.68, 4.31, 20.1], [0.45, 2.31, 20.26], [4.5, 5.35, 20.49], [2.06, 1.23, 20.64], [3.38, 5.0, 20.83], [2.26, 4.71, 21.22], [2.37, 1.47, 22.64], [3.52, 1.18, 22.89], [2.09, 4.89, 23.28], [4.67, 0.81, 23.07], [0.59, 3.81, 23.83], [0.75, 1.9, 23.69], [4.87, 4.25, 23.97], [3.77, 4.66, 24.15], [0.98, 7.58, 7.42], [2.07, 7.97, 7.65], [3.33, 10.26, 8.24], [3.23, 8.4, 7.86], [1.79, 11.42, 8.17], [4.77, 7.3, 8.29], [0.67, 11.08, 8.52], [5.01, 10.82, 8.96], [4.97, 7.56, 10.35], [0.64, 7.28, 10.74], [4.77, 11.12, 10.94], [1.76, 6.94, 11.1], [3.15, 9.99, 11.19], [3.39, 7.99, 11.44], [2.05, 10.37, 11.55], [0.94, 10.69, 11.96], [3.65, 7.76, 13.42], [4.77, 8.1, 13.81], [0.68, 10.48, 13.94], [0.43, 8.48, 14.14], [4.52, 11.55, 14.3], [2.04, 7.4, 14.5], [3.41, 11.17, 14.63], [2.29, 10.83, 15.02], [2.29, 7.61, 16.5], [3.41, 7.27, 16.88], [2.04, 11.04, 17.02], [4.52, 6.89, 17.22], [0.43, 9.96, 17.37], [0.68, 7.96, 17.57], [4.77, 10.35, 17.71], [3.65, 10.68, 18.09], [0.94, 7.71, 19.56], [2.06, 8.03, 19.94], [3.4, 10.4, 20.05], [3.17, 8.4, 20.27], [1.83, 11.53, 20.43], [4.79, 7.33, 20.63], [0.71, 11.13, 20.69], [5.05, 10.77, 21.02], [5.11, 7.62, 22.6], [0.76, 7.3, 23.04], [4.76, 11.08, 22.97], [1.85, 6.94, 23.44], [3.15, 9.93, 23.31], [3.5, 7.95, 23.67], [2.05, 10.35, 23.64], [0.96, 10.74, 24.01], [0.3, 11.87, 48.58], [3.79, 0.25, 48.12], [1.77, 1.24, 47.81], [1.73, 3.76, 48.06], [3.0, 10.55, 47.91], [1.04, 10.35, 47.03], [3.61, 3.9, 46.78], [0.29, 3.74, 46.21], [4.38, 9.86, 46.2], [0.27, 6.86, 46.11], [4.37, 0.68, 46.01], [3.74, 7.66, 45.72], [0.98, 1.62, 45.64], [1.64, 8.6, 45.57], [3.02, 2.43, 45.37], [1.63, 11.72, 45.36], [3.01, 5.56, 45.51], [0.96, 5.29, 44.63], [3.71, 11.39, 44.43], [0.31, 11.1, 43.62], [4.32, 4.98, 43.67], [0.3, 1.94, 43.56], [4.35, 8.06, 43.58], [3.68, 2.75, 43.29], [0.98, 9.01, 43.25], [1.6, 3.73, 42.98], [3.03, 9.82, 42.97], [1.61, 6.8, 42.96], [3.04, 0.63, 42.91], [0.97, 0.36, 42.09], [3.69, 6.48, 41.97], [0.32, 6.21, 41.14], [4.33, 0.05, 41.13], [0.32, 9.3, 41.09], [4.33, 3.14, 41.09], [3.69, 10.12, 40.82], [0.97, 4.09, 40.75], [1.61, 11.08, 40.48], [3.04, 4.91, 40.47], [1.61, 1.87, 40.43], [3.04, 8.01, 40.43], [0.97, 7.74, 39.6], [3.69, 1.56, 39.47], [0.32, 1.3, 38.64], [4.33, 7.42, 38.64], [0.32, 4.39, 38.6], [4.33, 10.52, 38.59], [3.69, 5.21, 38.32], [0.97, 11.47, 38.25], [1.61, 6.16, 37.98], [3.04, 12.29, 37.98], [1.61, 9.25, 37.94], [3.04, 3.09, 37.93], [0.97, 2.82, 37.1], [3.69, 8.94, 36.98], [0.32, 8.67, 36.15], [4.33, 2.51, 36.14], [0.32, 11.77, 36.1], [4.33, 5.61, 36.09], [3.69, 0.29, 35.83], [0.97, 6.55, 35.76], [1.61, 1.25, 35.49], [3.04, 7.37, 35.48], [1.61, 4.34, 35.44], [3.04, 10.47, 35.43], [0.97, 10.2, 34.6], [3.69, 4.03, 34.48], [0.32, 3.76, 33.65], [4.33, 9.89, 33.64], [0.32, 6.85, 33.6], [4.33, 0.69, 33.6], [3.69, 7.67, 33.33], [0.97, 1.64, 33.26], [1.61, 8.62, 32.99], [3.04, 2.46, 32.98], [1.61, 11.71, 32.94], [3.04, 5.55, 32.94], [0.97, 5.28, 32.11], [3.69, 11.4, 31.98], [0.31, 11.14, 31.16], [4.33, 4.97, 31.11], [0.31, 1.94, 31.1], [4.32, 8.03, 31.1], [3.71, 2.75, 30.83], [0.96, 9.01, 30.8], [1.62, 3.7, 30.49], [3.03, 9.82, 30.54], [1.59, 6.78, 30.4], [3.03, 0.66, 30.47], [0.99, 0.38, 29.64], [3.69, 6.48, 29.44], [0.29, 6.19, 28.57], [4.36, 0.04, 28.73], [0.3, 9.32, 28.71], [4.38, 3.17, 28.51], [3.69, 10.13, 28.47], [1.04, 4.1, 28.35], [1.63, 11.08, 28.05], [3.02, 4.9, 27.95], [1.68, 1.91, 27.87], [2.98, 8.01, 27.85], [0.88, 7.85, 27.28], [3.78, 1.41, 27.06], [0.31, 1.17, 26.15], [4.43, 8.0, 26.02], [4.46, 10.49, 26.33], [1.04, 11.41, 25.88], [3.04, 12.21, 25.63]], "relaxed_positions_A": [[3.7, 1.43, 7.42], [4.8, 1.83, 7.65], [0.6, 4.11, 8.24], [0.51, 2.26, 7.86], [4.52, 5.27, 8.17], [2.04, 1.15, 8.29], [3.39, 4.94, 8.52], [2.29, 4.68, 8.96], [2.24, 1.42, 10.35], [3.36, 1.14, 10.74], [2.04, 4.97, 10.94], [4.48, 0.79, 11.1], [0.43, 3.85, 11.19], [0.66, 1.84, 11.44], [4.77, 4.22, 11.55], [3.67, 4.55, 11.96], [0.93, 1.61, 13.42], [2.04, 1.95, 13.81], [3.41, 4.33, 13.94], [3.16, 2.33, 14.14], [1.8, 5.41, 14.3], [4.77, 1.26, 14.5], [0.68, 5.02, 14.63], [5.02, 4.69, 15.02], [5.02, 1.46, 16.5], [0.68, 1.13, 16.88], [4.77, 4.89, 17.02], [1.8, 0.74, 17.22], [3.16, 3.81, 17.37], [3.41, 1.82, 17.57], [2.04, 4.2, 17.71], [0.93, 4.53, 18.09], [3.68, 1.62, 19.57], [4.79, 1.94, 19.95], [0.68, 4.33, 20.11], [0.46, 2.33, 20.28], [4.49, 5.36, 20.47], [2.06, 1.25, 20.63], [3.37, 5.01, 20.83], [2.25, 4.72, 21.24], [2.37, 1.48, 22.64], [3.52, 1.18, 22.9], [2.1, 4.88, 23.3], [4.67, 0.79, 23.07], [0.57, 3.81, 23.84], [0.75, 1.89, 23.68], [4.86, 4.23, 24.01], [3.75, 4.63, 24.23], [0.98, 7.58, 7.42], [2.07, 7.97, 7.65], [3.33, 10.26, 8.24], [3.23, 8.4, 7.86], [1.79, 11.42, 8.17], [4.77, 7.3, 8.29], [0.67, 11.08, 8.52], [5.01, 10.82, 8.96], [4.97, 7.56, 10.35], [0.64, 7.28, 10.74], [4.77, 11.12, 10.94], [1.76, 6.94, 11.1], [3.15, 9.99, 11.19], [3.39, 7.99, 11.44], [2.05, 10.37, 11.55], [0.94, 10.69, 11.96], [3.65, 7.76, 13.42], [4.77, 8.1, 13.81], [0.68, 10.48, 13.94], [0.43, 8.48, 14.14], [4.52, 11.55, 14.3], [2.04, 7.4, 14.5], [3.41, 11.17, 14.63], [2.29, 10.83, 15.02], [2.29, 7.61, 16.5], [3.41, 7.27, 16.88], [2.04, 11.04, 17.02], [4.52, 6.89, 17.22], [0.43, 9.96, 17.37], [0.68, 7.96, 17.57], [4.77, 10.35, 17.71], [3.65, 10.68, 18.09], [0.95, 7.7, 19.55], [2.06, 8.03, 19.94], [3.4, 10.41, 20.06], [3.17, 8.42, 20.28], [1.84, 11.55, 20.42], [4.79, 7.34, 20.62], [0.72, 11.13, 20.69], [5.06, 10.76, 21.02], [5.1, 7.61, 22.6], [0.75, 7.29, 23.05], [4.75, 11.06, 22.98], [1.83, 6.92, 23.47], [3.14, 9.92, 23.28], [3.47, 7.95, 23.64], [2.03, 10.33, 23.61], [0.94, 10.7, 24.01], [0.32, 11.88, 48.61], [3.8, 0.27, 48.15], [1.78, 1.26, 47.84], [1.75, 3.78, 48.09], [3.02, 10.57, 47.94], [1.06, 10.37, 47.06], [3.62, 3.91, 46.81], [0.3, 3.76, 46.24], [4.4, 9.88, 46.23], [0.29, 6.88, 46.14], [4.39, 0.7, 46.04], [3.76, 7.67, 45.75], [0.99, 1.64, 45.67], [1.65, 8.62, 45.6], [3.04, 2.45, 45.41], [1.65, 11.73, 45.39], [3.02, 5.58, 45.54], [0.98, 5.3, 44.66], [3.72, 11.4, 44.46], [0.32, 11.12, 43.65], [4.33, 5.0, 43.7], [0.32, 1.96, 43.59], [4.36, 8.08, 43.61], [3.7, 2.77, 43.32], [0.99, 9.03, 43.28], [1.61, 3.74, 43.02], [3.05, 9.84, 43.0], [1.62, 6.81, 42.99], [3.05, 0.64, 42.94], [0.98, 0.38, 42.13], [3.71, 6.5, 42.0], [0.33, 6.23, 41.17], [4.35, 0.06, 41.17], [0.33, 9.32, 41.12], [4.35, 3.16, 41.12], [3.71, 10.14, 40.85], [0.99, 4.11, 40.78], [1.62, 11.09, 40.51], [3.06, 4.93, 40.5], [1.62, 1.89, 40.46], [3.05, 8.02, 40.46], [0.98, 7.75, 39.63], [3.71, 1.58, 39.5], [0.33, 1.31, 38.67], [4.35, 7.44, 38.67], [0.33, 4.4, 38.63], [4.35, 10.54, 38.62], [3.71, 5.22, 38.35], [0.99, 11.49, 38.28], [1.62, 6.18, 38.02], [3.06, 12.31, 38.01], [1.62, 9.27, 37.97], [3.05, 3.11, 37.96], [0.98, 2.84, 37.13], [3.71, 8.96, 37.01], [0.33, 8.69, 36.18], [4.35, 2.53, 36.17], [0.33, 11.78, 36.13], [4.35, 5.62, 36.13], [3.71, 0.31, 35.86], [0.99, 6.57, 35.79], [1.62, 1.26, 35.52], [3.06, 7.39, 35.51], [1.62, 4.35, 35.47], [3.05, 10.49, 35.47], [0.98, 10.22, 34.63], [3.71, 4.04, 34.51], [0.33, 3.78, 33.68], [4.35, 9.9, 33.67], [0.33, 6.87, 33.63], [4.35, 0.71, 33.63], [3.71, 7.69, 33.36], [0.99, 1.66, 33.29], [1.62, 8.64, 33.02], [3.06, 2.48, 33.01], [1.62, 11.73, 32.97], [3.05, 5.57, 32.97], [0.98, 5.3, 32.14], [3.71, 11.42, 32.01], [0.33, 11.15, 31.2], [4.34, 4.99, 31.15], [0.33, 1.96, 31.14], [4.34, 8.05, 31.13], [3.72, 2.77, 30.85], [0.98, 9.01, 30.82], [1.64, 3.72, 30.53], [3.05, 9.83, 30.57], [1.61, 6.79, 30.43], [3.05, 0.66, 30.49], [1.0, 0.39, 29.65], [3.69, 6.49, 29.47], [0.28, 6.19, 28.62], [4.37, 0.04, 28.77], [0.32, 9.35, 28.74], [4.36, 3.18, 28.55], [3.71, 10.15, 28.48], [1.03, 4.1, 28.38], [1.64, 11.09, 28.09], [3.0, 4.91, 27.99], [1.66, 1.9, 27.9], [3.0, 8.04, 27.91], [0.89, 7.88, 27.3], [3.77, 1.4, 27.08], [0.31, 1.15, 26.18], [4.39, 8.01, 26.01], [4.44, 10.46, 26.34], [1.03, 11.38, 25.91], [3.02, 12.19, 25.64]], "largest_force_eV_per_A": 0.02}, "notes_on_the_results": {"warnings": ["Alone, the slab of CoAsS has states deep in its gap, as a face that isn't fully reconstructed does. Its bare levels, the dipole and the work may therefore be far from a real surface's, and so may the line-up where the crystals hardly bond.", "The joined cell has next to no gap in r²SCAN, so the offsets depend on how the states there are filled."]}, "run_times": ["structure search with the learned potential PET-MAD and D3 (204 atoms): 651 s on 16 vCPUs (AMD EPYC).", "r²SCAN+rVV10 potentials and edges of a bulk crystal in our DFT code, 2 runs (12 to 16 atoms): 10 to 11 s each on 16 vCPUs (AMD EPYC, Intel Xeon).", "HSE06 band edges of a bulk crystal in our DFT code, 2 runs (12 to 16 atoms): 15 to 16 s each on 16 vCPUs (AMD EPYC).", "r²SCAN+rVV10 relaxation of a slab in our DFT code, 3 runs (96 to 204 atoms): 59 to 1,175 s each on 16 vCPUs (AMD EPYC, Intel Xeon).", "r²SCAN+rVV10 single point of a slab in our DFT code, 3 runs (96 to 204 atoms): 27 to 199 s each on 16 vCPUs (AMD EPYC)."]}